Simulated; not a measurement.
{"title": "Ordered monolayers of R–PO(OH)₂ (R = undecyl) on bare Mo(110)", "method": "Plane-wave PAW DFT in VASP 6.6.1, at 0 K with no vibrations. rev-vdW-DF2 relaxed the structures, and r²SCAN+rVV10, optB88-vdW and BEEF-vdW are single points on those. The three vdW-DFs use VASP's recommended PAW datasets at 500 eV, and r²SCAN+rVV10 harder ones at 600 eV. The single points have real-space projectors, a dipole correction and on a metal a finer mesh of k-points than the relaxations. Smearing is Gaussian, of 0.15 eV on a metal and otherwise 0.03, and energies are extrapolated to none. At each density, rigid molecules with extended chains were packed from random starts, the learned potential PET-MAD-S with D3 relaxed and varied the best of those, and DFT relaxed the lowest few. The free molecule is the lowest of up to four conformers, with its chain extended. A second search on the potential began from the lowest arrangements of the heads and their protons that it had found with ethyl tails.", "known_errors": "This kind of calculation missed our marks against measured monolayers, each of which was compared at its measured density, or else at the one with the lowest energy per molecule. For 33 layers the change of work function was off by 0.5 to 0.6 eV (69 to 87%, by the functional), mostly too negative, which is about as poor as guessing one value. Only 8 of those were measured from a clean face, and there rev-vdW-DF2 was off by 0.4 eV (56%). The tilts of 22 were off by 23° (109%), mostly too large. The thicknesses of 13 were off by 18%, and the densities of 18 by 19%, both mostly too small. The energies are unchecked. A second, harder search of 55 random layers found a packing over 0.1 eV lower for 3 of them, by up to 0.3 eV (16%). It moved their changes of work function, which depend strongly on the packing, by about 0.14 eV (12%) on average, and by up to 1.6 eV. Finer k-points moved 16 layers' energies by at most 0.02 eV (0.3% on average). The layer is a perfect crystal with at most three molecules in its cell, on a flat face. So small a cell can space the heads unevenly, which overstates a layer's crowding. A real layer has disordered chains, domains and pinholes, and may rebuild the face, as thiolates do on Cu, Ag and Au by binding adatoms. The search started from the stated form of the head, with acidic protons free to move, so another form may be lower. No barrier to forming the layer, or to its falling apart, was calculated. The energies leave out the entropy that a gas loses on binding, and any solvent, so they don't by themselves say which density forms. ", "face": {"name": "bare Mo(110)", "made": "The slab was cut from the bulk crystal, with 4 atomic layers. The lowest 2 are held at the bulk's places. It keeps the lattice constants of r²SCAN+rVV10, and was relaxed again in each layer's own cell."}, "molecule": {"formula": "C₁₁H₂₅O₃P", "smiles": "OP(=O)(O)CCCCCCCCCCC", "R": "undecyl"}, "equation": "R–PO(OH)₂ → RPO₃H* + ½ H₂", "notation": "* marks what is on the face, and a negative energy is downhill from the clean face and the gas. A tilt is from the face's normal, and the thickness runs from the clean face's highest atom to each molecule's highest, both other than H, and is averaged over the cell's molecules. The change of work function is that of the vacuum level over the face, against that under the slab.", "layers": [{"molecules_per_nm²": 4.77, "area_per_molecule_Å²": 21.0, "molecules_in_the_cell": 1, "k_points": "9×10", "energy_of_the_equation_per_molecule_eV": {"rev-vdW-DF2": -3.68, "r²SCAN+rVV10": -3.94, "optB88-vdW": -4.16, "BEEF-vdW": -2.99}, "energy_per_area_in_rev-vdW-DF2_eV_per_nm²": -17.6, "change_of_work_function_eV": {"rev-vdW-DF2": -2.7, "r²SCAN+rVV10": -2.77, "optB88-vdW": -2.66, "BEEF-vdW": -2.51}, "work_function_of_the_clean_slab_eV": {"rev-vdW-DF2": 4.83, "r²SCAN+rVV10": 4.76, "optB88-vdW": 4.85, "BEEF-vdW": 4.79}, "tilt_of_each_tail_degrees": [33], "thickness_Å": 15.2, "gauche_bonds_within_the_cell's_tails": 0, "each_molecule's_bonds_to_the_face_Å": ["O–Mo 2.17, O–Mo 2.24, O–Mo 2.38"], "packings_relaxed_with_the_potential": 238, "DFT's_other_packings_above_it_eV_per_molecule": [0.07, 0.15]}, {"molecules_per_nm²": 4.09, "area_per_molecule_Å²": 24.5, "molecules_in_the_cell": 2, "k_points": "4×9", "energy_of_the_equation_per_molecule_eV": {"rev-vdW-DF2": -3.57, "r²SCAN+rVV10": -3.81, "optB88-vdW": -4.03, "BEEF-vdW": -2.91}, "energy_per_area_in_rev-vdW-DF2_eV_per_nm²": -14.6, "change_of_work_function_eV": {"rev-vdW-DF2": -2.36, "r²SCAN+rVV10": -2.45, "optB88-vdW": -2.34, "BEEF-vdW": -2.21}, "work_function_of_the_clean_slab_eV": {"rev-vdW-DF2": 4.83, "r²SCAN+rVV10": 4.77, "optB88-vdW": 4.86, "BEEF-vdW": 4.8}, "tilt_of_each_tail_degrees": [46, 40], "thickness_Å": 13.6, "gauche_bonds_within_the_cell's_tails": 0, "each_molecule's_bonds_to_the_face_Å": ["O–Mo 2.24, O–Mo 2.26, O–Mo 2.48", "O–Mo 2.24, O–Mo 2.27, O–Mo 2.29, O–Mo 2.33"], "packings_relaxed_with_the_potential": 238, "DFT's_other_packings_above_it_eV_per_molecule": [0.01, 0.04, 0.09]}, {"molecules_per_nm²": 3.58, "area_per_molecule_Å²": 28.0, "molecules_in_the_cell": 1, "k_points": "8×8", "energy_of_the_equation_per_molecule_eV": {"rev-vdW-DF2": -3.5, "r²SCAN+rVV10": -3.71, "optB88-vdW": -3.97, "BEEF-vdW": -2.82}, "energy_per_area_in_rev-vdW-DF2_eV_per_nm²": -12.5, "change_of_work_function_eV": {"rev-vdW-DF2": -1.66, "r²SCAN+rVV10": -1.74, "optB88-vdW": -1.63, "BEEF-vdW": -1.53}, "work_function_of_the_clean_slab_eV": {"rev-vdW-DF2": 4.86, "r²SCAN+rVV10": 4.76, "optB88-vdW": 4.85, "BEEF-vdW": 4.79}, "tilt_of_each_tail_degrees": [53], "thickness_Å": 11.9, "gauche_bonds_within_the_cell's_tails": 0, "each_molecule's_bonds_to_the_face_Å": ["O–Mo 2.15, O–Mo 2.26, O–Mo 2.28"], "packings_relaxed_with_the_potential": 237, "DFT's_other_packings_above_it_eV_per_molecule": [0.08, 0.11, 0.14, 0.23]}], "between_the_densities": {"molecules_per_nm²_with_the_lowest_energy_per_molecule": {"rev-vdW-DF2": 4.77, "r²SCAN+rVV10": 4.77, "optB88-vdW": 4.77, "BEEF-vdW": 4.77}, "one_density_is_within_0.05_eV_of_the_lowest_in_every_method": true, "energy_of_each_added_molecule_eV": {"from 3.58 to 4.09 per nm²": {"rev-vdW-DF2": -4.1, "r²SCAN+rVV10": -4.5, "optB88-vdW": -4.5, "BEEF-vdW": -3.5}, "from 4.09 to 4.77 per nm²": {"rev-vdW-DF2": -4.4, "r²SCAN+rVV10": -4.7, "optB88-vdW": -4.9, "BEEF-vdW": -3.5}}, "note": "An added molecule's energy is a small difference between two layers, which magnifies their errors several times."}, "structure_of_one_layer": {"molecules_per_nm²": 4.77, "cell_Å": [[0.908, 5.134, 0.0], [-3.63, 2.567, 0.0], [0.0, 0.0, 42.0]], "atoms_Å": ["Mo -2.72 3.85 1.00 held", "Mo -1.82 5.13 3.22 held", "Mo -1.82 1.28 5.44", "Mo -0.90 2.57 7.65", "Mo 0.00 3.85 1.00 held", "Mo 0.00 0.00 3.22 held", "Mo -2.72 3.85 5.45", "Mo -1.82 5.14 7.61", "Mo -1.82 1.28 1.00 held", "Mo -0.91 2.57 3.22 held", "Mo -0.00 3.85 5.46", "Mo -0.00 0.00 7.60", "O -0.86 2.74 9.81", "P -0.65 4.16 10.34", "O -1.68 5.18 9.84", "O 0.79 4.81 9.95", "C -0.63 4.09 12.14", "C -1.80 3.31 12.76", "C -1.64 3.14 14.27", "C -2.74 2.32 14.93", "C -2.51 2.08 16.42", "C -3.60 1.25 17.09", "C -3.33 0.98 18.57", "C -4.42 0.14 19.23", "C -4.17 -0.15 20.72", "C -5.26 -1.01 21.35", "C -5.01 -1.31 22.83", "H 1.50 4.07 10.04", "H -0.59 5.13 12.52", "H 0.32 3.61 12.42", "H -2.76 3.82 12.52", "H -1.86 2.32 12.27", "H -0.66 2.66 14.47", "H -1.58 4.14 14.75", "H -2.83 1.34 14.41", "H -3.72 2.82 14.78", "H -1.53 1.58 16.55", "H -2.42 3.06 16.94", "H -3.70 0.28 16.55", "H -4.57 1.76 16.97", "H -3.22 1.94 19.10", "H -2.35 0.46 18.68", "H -4.53 -0.82 18.69", "H -5.40 0.65 19.13", "H -3.19 -0.65 20.83", "H -4.08 0.81 21.27", "H -6.23 -0.50 21.24", "H -5.35 -1.96 20.79", "H -4.94 -0.38 23.42", "H -4.06 -1.85 22.97", "H -5.81 -1.93 23.26"]}, "run_times": ["rev-vdW-DF2 relaxation of a molecule in VASP, with the learned potential PET-MAD-S choosing the steps, 4 runs (40 atoms): 436 to 760 s each on 32 vCPUs (AMD EPYC).", "single points of a molecule in VASP, in rev-vdW-DF2, optB88-vdW, BEEF-vdW (40 atoms): 299 s on 32 vCPUs (Intel Xeon).", "single points of a molecule in VASP, in r²SCAN+rVV10 (40 atoms): 511 s on 32 vCPUs (AMD EPYC).", "rev-vdW-DF2 relaxation of a molecule in VASP, with the learned potential PET-MAD-S choosing the steps (2 atoms): 160 s on 8 vCPUs (AMD EPYC).", "single points of a molecule in VASP, in rev-vdW-DF2, optB88-vdW, BEEF-vdW (2 atoms): 206 s on 8 vCPUs (AMD EPYC).", "single points of a molecule in VASP, in r²SCAN+rVV10 (2 atoms): 183 s on 8 vCPUs (AMD EPYC).", "search over packings with the learned potential PET-MAD-S and D3, 12 runs (24 to 55 atoms): 127 to 670 s each on 16 vCPUs (AMD EPYC, Intel Xeon).", "rev-vdW-DF2 relaxation in VASP, with the learned potential PET-MAD-S choosing the steps, 12 runs (51 to 106 atoms): 710 to 3,749 s each on 32 vCPUs (AMD EPYC, Intel Xeon).", "rev-vdW-DF2 relaxation in VASP, with the learned potential PET-MAD-S choosing the steps, 8 runs (12 to 28 atoms): 472 to 3,658 s each on 16 vCPUs (AMD EPYC, Intel Xeon).", "single points in VASP, in rev-vdW-DF2, optB88-vdW, BEEF-vdW, 5 runs (51 to 106 atoms): 1,544 to 5,490 s each on 32 vCPUs (AMD EPYC, Intel Xeon).", "single points in VASP, in r²SCAN+rVV10, 6 runs (12 to 106 atoms): 1,374 to 5,935 s each on 32 vCPUs (AMD EPYC, Intel Xeon).", "single points in VASP, in rev-vdW-DF2, with spin, 3 runs (51 to 106 atoms): 632 to 1,690 s each on 32 vCPUs (AMD EPYC, Intel Xeon).", "single points in VASP, in rev-vdW-DF2, optB88-vdW, BEEF-vdW, 5 runs (12 to 28 atoms): 2,645 to 5,576 s each on 16 vCPUs (AMD EPYC).", "search over packings with the learned potential PET-MAD-S and D3, 6 runs (52 to 106 atoms): 404 to 1,332 s each on 32 vCPUs (AMD EPYC, Intel Xeon)."]}